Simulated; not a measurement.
{"formula": "CsBS2", "space_group": "R-3c", "property": "Bader charges", "method": {"name": "r²SCAN+rVV10, with Bader's analysis of the density", "program": "our DFT code", "known_error": "In our tests on over 100 crystals, our DFT code's and VASP's mean charges of an element differed by 0.01 e in the median, and by about 0.3 e at most, in perchlorates, where our DFT code's match a calculation with all the electrons."}, "notes": ["A Bader charge is not an oxidation state: in a salt it's usually smaller, and in an alloy it also counts how the atoms share the space.", "Our own script averages the atoms' charges, and gives any maximum of the density on a bond between two like atoms of a non-metal or metalloid to those atoms.", "The remaining notes are on the crystal's structure and ground state.", "The gap in r²SCAN+rVV10 is typically 20 to 30% too narrow, by our tests."], "values": {"mean_charges_e": {"Cs": 0.83, "B": 1.77, "S": -1.3}, "mean_basin_volumes_Å3": {"Cs": 39.2, "B": 4.9, "S": 36.9}}, "structure": {"cell": {"a": 16.384, "c": 9.229}, "sites": [["Cs", "18e", 0.4432, 0, 0.25], ["B", "18e", 0.1099, 0, 0.25], ["S", "18e", 0.2182, 0, 0.25], ["S", "18e", 0.8862, 0, 0.25]], "relaxed_in": "r²SCAN+rVV10", "starting_structure": "a guess, made by putting other elements into another crystal's structure, and relaxing or resizing it with learned potentials"}, "ground_state": {"method": "r²SCAN+rVV10", "program": "our DFT code", "energy_above_hull_meV_per_atom": 0, "magnetic_order": "none"}, "run_times": {"this_property": ["Our DFT code, r²SCAN+rVV10 single point with Bader charges (24 atoms, 4×4×4 k-mesh): 33 s on 16 vCPUs (Intel Xeon)."]}}